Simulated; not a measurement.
{"material": "I4₁/amd Zr₉S₂(101) on P4mm BaTiO₃(210)", "family": "metals on semiconductors and insulators", "design": {"substrate": "BaTiO3", "film": "Zr9S2", "fit": 1}, "method": "One abrupt interface between two stoichiometric slabs in vacuum, at 0 K, with the film strained to the substrate. Indices are on the axes of each space group's standard setting. Each crystal was relaxed beforehand in r²SCAN+rVV10 in VASP. The learned potential PET-MAD ranked its faces and endings, and with D3 chose the arrangement, and but for magnetic metals and some other magnets set the film's thinning and inner displacements and each slab's far face, which DFT holds as they are. r²SCAN+rVV10 in our DFT code (PAW, 480 eV, dipole correction) relaxed up to 6 Å on each side of the interface, and the same atoms of each slab alone, for up to three pairs of endings. The values are those of the pair with the highest work of separation less the cost of its two cuts, which is the potential's less what the bare slabs gain in DFT. Band edges are those of the unstrained bulk crystals in HSE06, plus any spin–orbit shift from r²SCAN in VASP, lined up by the atoms' potentials in each slab's middle, and followed to the interface along any field there.", "check_against_measurements": {"summary": "The barriers were compared with published measurements on 249 pairs, whatever face was measured and with a pair's two barriers related by its measured gap, and were 0.45 eV off for electrons and 0.53 for holes (root mean square), with the largest misses on wide gaps. Their differences between two substrates under one metal beat predicting none, though for electrons only narrowly without the gaps of over 5 eV, but those between two metals on one substrate didn't: they were 0.44 eV off against 0.38, though 70% of those measured at 0.2 eV or more had the right sign. The works were compared with those of 62 pairs, mostly from liquid drops on ceramics or glass and then raised by 28% (the median by which the solid metals' calculated surface energies exceed their liquids' measured surface tensions), and were 0.76 J/m² too high on average, most of all on nitrides, SiC and diamond, and their differences were worse than predicting none (1.04 against 0.54 J/m²). The dipole is unchecked. Where two metals' barriers were calculated to differ by 0.65 eV or more, the measured difference was typically a third of that, so a ranking of metals is the calculation's, and may not hold in real contacts. The 25 electron barriers that were calculated at 0.6 eV or less, with 1.5 eV or more for holes, were 0.5 eV too low on average. About a fifth of the library was added after this comparison: most of its magnets, ordered alloys and semimetals, every crystal of over 24 atoms, and those with Pr, Nd or a noble gas. Eleven electron barriers with those metals, seven of them Cr's, were then 0.77 eV off, or 0.43 without Cr on BN, which was 2.2 eV too low. Three more were stopped unfinished.", "properties": {"electron barrier": {"bar": "missed, with an error in a change of substrate of 0.63 eV, against a bar of 0.40 and 1.31 for predicting no change", "least_change_taken_as_resolved": "0.65 eV"}, "hole barrier": {"bar": "missed, with an error in a change of substrate of 0.80 eV, against a bar of 0.40 and 1.71 for predicting no change", "least_change_taken_as_resolved": "0.8 eV"}}, "failed": {"a barrier's change between two metals on one substrate": "an error of 0.44 eV, against a bar of 0.40 and 0.38 for predicting no change", "work of separation": "an error in a change of 1.04 J/m², against a bar of 0.45 and 0.54 for predicting no change"}}, "known_limit": "Against measurements of liquid metals on crystals with a gap, this method's works of separation did worse than predicting no change. They are those of ideal, clean faces, and can be many times the measured ones, above all on diamond, SiC and nitrides.", "warnings": ["Only those faces of Zr₉S₂ that have small cells were tried, so it may have one of lower energy.", "Nothing tests how far the two crystals would react in time, or whether this interface could be grown. Other faces, endings or oxygen contents can give very different values."], "caution": "Some of these results are doubtful; see the notes after them.", "substrate": {"formula": "BaTiO3", "space_group": "P4mm", "lattice_lengths_A": [3.976, 3.976, 4.038], "face": "(210)", "cells_in_the_ending": 1, "outer_planes_before_relaxing": "TiO₂, BaO at 0.9 Å, TiO₂ at 1.8 Å, BaO at 2.7 Å", "on_the_relaxed_bare_face": "each element's outermost atom lies at a depth of 0.0 Å for O, 0.4 Å for Ti and 1.1 Å for Ba", "hse06_gap_eV": 3.28, "r2scan_rvv10_gap_without_spin_orbit_coupling_eV": 2.21, "spin_orbit_coupling_included": true, "bare_ionisation_energy_eV": 6.37, "bare_electron_affinity_eV": 3.09}, "film": {"formula": "Zr9S2", "space_group": "I4_1/amd", "lattice_lengths_A": [9.785, 9.785, 19.189], "face": "(101)", "cells_in_the_ending": 1, "outer_planes_before_relaxing": "Zr₄, Zr at 0.6 Å, Zr₂S₂ at 1.4 Å, Zr₃ at 1.7 Å (the cut goes through a plane of Zr₅, and leaves it partly filled, with Zr₄)", "on_the_relaxed_bare_face": "each element's outermost atom lies at a depth of 0.0 Å for Zr and 1.0 Å for S", "note": "The lattice lengths are the unstrained crystal's, and the bare levels the strained film's.", "bare_work_function_eV": 3.52}, "fit": "1 cell of Zr₉S₂(101) on 3 of BaTiO₃(210), with [010] along [1-21], in 107.7 Å² and 253 atoms; the film is strained by +2.5% and −0.3% in the plane and −0.8% along its normal", "values": {"electron_barrier_eV": 0.03, "hole_barrier_eV": 3.25, "work_of_separation_J_per_m2": 2.58, "shortest_distance_across_A": 2.06, "interface_dipole_eV": 0.4}, "standard_errors": {"electron_barrier_eV": 0.2, "hole_barrier_eV": 0.2, "interface_dipole_eV": 0.2}, "definitions": {"electron_barrier_eV": "The substrate's conduction edge less the Fermi level.", "hole_barrier_eV": "The Fermi level less the substrate's valence edge.", "work_of_separation_J_per_m2": "The energy to part the interface into two relaxed slabs, with the film still strained.", "shortest_distance_across_A": "The shortest distance between an atom of the substrate and one of the film.", "interface_dipole_eV": "How far joining raises the film's levels against the substrate's, from where a common vacuum level puts them.", "standard_errors": "Rough allowances for tied endings, a field in a slab, charge in r²SCAN's bands or a semimetal's gap on the k-mesh. They aren't statistical, and leave out the method's own error."}, "search": ["the learned potential PET-MAD, with D3's dispersion, relaxed 96 placings of 6 pairs of endings, and has a work of separation of 2.69 J/m² for this one", "BaTiO₃ ends, before relaxing and in one cell of its face, in TiO₂, BaO at 0.9 Å, TiO₂ at 1.8 Å, BaO at 2.7 Å", "Zr₉S₂ ends, before relaxing and in one cell of its face, in Zr₄, Zr at 0.6 Å, Zr₂S₂ at 1.4 Å, Zr₃ at 1.7 Å (the cut goes through a plane of Zr₅, and leaves it partly filled, with Zr₄)"], "other_endings": ["in the same DFT with Zr₉S₂ ending in Zr, Zr₃S₂ at 0.5 Å, Zr₂ at 1.3 Å, Zr₃S₂ at 2.1 Å (the cut goes through a plane of Zr₂, and leaves it partly filled, with Zr), which ranks 0.34 J/m² behind: electron barrier 0.05 eV, hole barrier 3.23 eV, dipole +0.32 eV and work of separation 2.26 J/m², with a bare work function of 3.46 eV for Zr₉S₂ and Zr–O nearest across (its joined cell's furthest atom, of S, moved 1.57 Å; less sure, for charge in r²SCAN's own bands, a rearranged joined cell and the start of a reaction or of mixing)", "in the same DFT with BaTiO₃ ending in BaO, TiO₂ at 0.9 Å, BaO at 1.8 Å, TiO₂ at 2.7 Å, which ranks 0.46 J/m² behind: electron barrier −0.01 eV, hole barrier 3.30 eV, dipole +1.53 eV and work of separation 2.12 J/m², with a bare ionisation energy of 5.29 eV for BaTiO₃ and Zr–O nearest across (its joined cell's furthest atom, of O, moved 1.74 Å; less sure, for charge in r²SCAN's own bands, a negative barrier, a rearranged joined cell and a rearranged bare slab)"], "bonding": "shortest distance across 2.06 Å (Zr–O, the film's atom first); contacts within 1.17 times their covalent radii and 0.7 Å of both atoms' shortest: Zr–O 16.7 per nm² at 2.06–2.37 Å, S–Ti 0.9 per nm² at 2.64 Å, Zr–Ti 1.9 per nm² at 2.74–2.80 Å, Zr–Ba 0.9 per nm² at 3.89 Å", "structure": {"cell_A": [[4.038, 8.891, 0.0], [-8.076, 8.891, 0.0], [0.0, 0.0, 50.4]], "symbols": "Ba O Ti O O Ba O Ti O O Ba O Ti O O Ba O Ti O O Ba O Ti O O Ba O Ti O O Ba O Ti O O Ba O Ti O O Ba O Ti O O Ba O Ti O O Ba O Ti O O Ba O Ti O O Ba O Ti O O Ba O Ti O O Ba O Ti O O Ba O Ti O O Ba O Ti O O Ba O Ti O O Ba O Ti O O Ba O Ti O O Ba O Ti O O Ba O Ti O O Ba O Ti O O Ba O Ti O O Ba O Ti O O Ba O Ti O O Ba O Ti O O Ba O Ti O O Ba O Ti O O Ba O Ti O O Ba O Ti O O Ba O Ti O O Ba O Ti O O Zr S S Zr Zr Zr Zr Zr Zr Zr Zr S S Zr Zr Zr Zr Zr Zr Zr Zr S S Zr Zr Zr Zr Zr Zr Zr Zr Zr Zr Zr Zr S S Zr Zr Zr Zr Zr Zr Zr Zr S S Zr Zr Zr Zr Zr Zr Zr Zr S S Zr Zr Zr Zr Zr Zr Zr Zr S S Zr Zr Zr Zr Zr Zr Zr Zr Zr Zr Zr Zr S S Zr Zr Zr Zr Zr Zr Zr", "substrate_atoms": 165, "positions_from_the_learned_potential_A": [[-4.06, 14.33, 7.21], [-2.07, 10.04, 7.08], [-1.98, 11.46, 8.06], [-0.07, 11.79, 7.87], [-6.1, 7.04, 7.93], [-4.03, 8.91, 8.51], [-2.08, 13.44, 8.67], [-1.99, 15.2, 9.64], [-4.11, 6.26, 9.68], [-2.06, 10.7, 9.72], [-4.03, 12.5, 10.61], [-6.12, 8.04, 10.56], [-1.92, 9.75, 11.48], [-0.1, 9.78, 11.44], [-2.07, 14.21, 11.48], [-4.03, 16.0, 12.35], [-2.06, 11.56, 12.35], [-1.95, 13.34, 13.24], [-0.08, 13.34, 13.24], [-2.06, 8.89, 13.24], [-4.03, 10.67, 14.13], [-2.06, 15.11, 14.13], [-5.99, 8.0, 15.02], [-4.12, 8.0, 15.02], [-2.06, 12.45, 15.02], [-4.03, 14.23, 15.91], [-2.06, 9.78, 15.91], [-1.95, 11.56, 16.8], [-0.08, 11.56, 16.8], [-6.1, 7.11, 16.8], [-4.03, 8.89, 17.69], [-2.06, 13.34, 17.69], [-1.95, 15.11, 18.57], [-4.12, 6.22, 18.57], [-2.06, 10.67, 18.57], [-4.03, 12.45, 19.46], [-6.1, 8.0, 19.46], [-1.95, 9.78, 20.35], [-0.08, 9.78, 20.35], [-2.06, 14.23, 20.35], [-4.06, 16.0, 21.21], [-2.06, 11.56, 21.3], [-2.05, 13.33, 22.08], [-0.03, 13.34, 22.15], [-2.03, 8.86, 22.14], [-4.02, 10.68, 22.95], [-2.07, 15.12, 23.14], [-6.0, 8.0, 23.75], [-4.09, 7.95, 23.87], [-2.08, 12.5, 23.98], [-4.09, 14.22, 24.79], [-2.1, 9.74, 24.74], [-2.18, 11.46, 25.55], [-0.1, 11.09, 25.59], [-5.27, 6.81, 26.54], [-0.03, 5.44, 7.21], [-6.11, 10.04, 7.08], [-6.02, 11.46, 8.06], [-4.11, 11.79, 7.87], [1.98, 7.04, 7.93], [-8.06, 8.91, 8.51], [1.96, 4.55, 8.67], [2.05, 6.31, 9.64], [-4.11, 15.16, 9.68], [-6.1, 10.7, 9.72], [0.01, 3.61, 10.61], [1.95, 8.04, 10.56], [-5.96, 9.75, 11.48], [-4.14, 9.78, 11.44], [1.97, 5.32, 11.48], [0.01, 7.11, 12.35], [-6.1, 11.56, 12.35], [-5.99, 13.34, 13.24], [-4.12, 13.34, 13.24], [-6.1, 8.89, 13.24], [0.01, 1.78, 14.13], [1.97, 6.22, 14.13], [2.09, 8.0, 15.02], [-4.12, 16.89, 15.02], [-6.1, 12.45, 15.02], [0.01, 5.33, 15.91], [-6.1, 9.78, 15.91], [-5.99, 11.56, 16.8], [-4.12, 11.56, 16.8], [1.97, 7.11, 16.8], [-8.06, 8.89, 17.69], [1.97, 4.45, 17.69], [2.09, 6.22, 18.57], [-4.12, 15.11, 18.57], [-6.1, 10.67, 18.57], [0.01, 3.56, 19.46], [1.97, 8.0, 19.46], [-5.99, 9.78, 20.35], [-4.12, 9.78, 20.35], [1.97, 5.33, 20.35], [-0.0, 7.12, 21.21], [-6.08, 11.56, 21.31], [2.0, 4.46, 22.1], [-4.08, 13.35, 22.17], [-6.07, 8.93, 22.19], [-0.04, 1.86, 22.92], [1.96, 6.19, 23.15], [1.93, 7.97, 23.91], [-3.99, 16.94, 23.96], [-6.04, 12.38, 24.11], [0.01, 5.33, 24.9], [-6.18, 9.34, 25.26], [-5.93, 11.23, 25.66], [-4.03, 11.4, 25.93], [2.45, 7.33, 25.82], [-4.06, 5.44, 7.21], [1.96, 10.04, 7.08], [-1.98, 2.57, 8.06], [-0.07, 2.9, 7.87], [-2.06, 7.04, 7.93], [0.01, 8.91, 8.51], [-2.08, 4.55, 8.67], [-1.99, 6.31, 9.64], [-0.08, 6.26, 9.68], [1.97, 10.7, 9.72], [0.01, 12.5, 10.61], [-2.08, 8.04, 10.56], [2.11, 9.75, 11.48], [-0.1, 0.89, 11.44], [-2.07, 5.32, 11.48], [-4.03, 7.11, 12.35], [-2.06, 2.67, 12.35], [-1.95, 4.45, 13.24], [-0.08, 4.45, 13.24], [1.97, 8.89, 13.24], [0.01, 10.67, 14.13], [-2.06, 6.22, 14.13], [-1.95, 8.0, 15.02], [-0.08, 8.0, 15.02], [-2.06, 3.56, 15.02], [-4.03, 5.33, 15.91], [1.97, 9.78, 15.91], [-1.95, 2.67, 16.8], [-0.08, 2.67, 16.8], [-2.06, 7.11, 16.8], [0.01, 8.89, 17.69], [-2.06, 4.45, 17.69], [-1.95, 6.22, 18.57], [-0.08, 6.22, 18.57], [1.97, 10.67, 18.57], [0.01, 12.45, 19.46], [-2.06, 8.0, 19.46], [2.09, 9.78, 20.35], [-0.08, 0.89, 20.35], [-2.06, 5.33, 20.35], [-4.03, 7.1, 21.16], [-2.03, 2.67, 21.32], [-2.02, 4.5, 22.08], [-0.02, 4.45, 22.2], [1.97, 8.85, 22.17], [0.0, 10.67, 22.97], [-2.01, 6.2, 23.07], [-2.12, 7.98, 23.86], [0.01, 8.04, 24.2], [-2.01, 3.62, 24.16], [-4.07, 5.3, 24.65], [2.07, 9.77, 24.78], [-2.02, 2.55, 25.69], [0.03, 2.39, 25.78], [-1.97, 7.26, 25.77], [-7.19, 8.83, 43.32], [0.51, 2.48, 43.24], [2.77, 7.43, 43.23], [2.24, 10.04, 43.14], [-1.02, 9.78, 42.8], [0.25, 12.61, 42.79], [-5.09, 11.21, 42.39], [-3.52, 14.6, 42.39], [0.52, 7.48, 41.8], [-1.03, 4.12, 41.81], [-2.61, 6.84, 41.53], [-1.12, 14.39, 41.46], [-3.31, 9.59, 41.5], [-5.57, 8.13, 41.04], [-2.16, 11.96, 40.93], [0.98, 10.59, 40.62], [3.37, 7.92, 40.63], [0.55, 1.71, 40.63], [-5.28, 13.34, 40.32], [-3.55, 4.6, 39.63], [-1.55, 9.02, 39.66], [0.91, 8.17, 39.32], [-1.25, 3.36, 39.32], [-2.67, 14.6, 39.29], [-4.49, 10.56, 39.29], [-0.65, 5.97, 39.13], [-3.42, 7.2, 38.14], [-6.94, 8.73, 38.13], [2.47, 6.52, 38.05], [1.03, 3.3, 38.05], [2.36, 9.99, 37.97], [-1.14, 11.51, 37.95], [-3.93, 12.73, 37.11], [-1.87, 4.14, 36.81], [-0.15, 8.14, 36.82], [-5.5, 10.54, 36.78], [-3.32, 15.37, 36.78], [-1.03, 14.13, 36.51], [-3.06, 9.68, 36.49], [0.83, 5.32, 35.82], [0.11, 1.85, 35.45], [2.94, 8.14, 35.44], [-5.58, 8.14, 35.44], [-2.49, 6.77, 35.22], [0.91, 10.62, 34.99], [-3.52, 4.34, 34.62], [-1.34, 9.17, 34.61], [-1.94, 11.86, 34.57], [-5.16, 11.48, 34.32], [-3.75, 14.51, 34.32], [-1.05, 4.21, 33.73], [0.39, 7.45, 33.72], [-3.58, 9.08, 33.13], [-4.98, 6.04, 33.14], [-6.8, 8.69, 32.88], [2.86, 7.32, 32.82], [0.68, 2.48, 32.84], [2.46, 9.93, 32.47], [1.83, 4.89, 32.24], [-3.21, 12.42, 31.98], [-0.72, 9.8, 32.03], [0.47, 12.36, 32.04], [-1.39, 6.33, 31.61], [-3.68, 15.32, 30.92], [-5.76, 10.83, 30.84], [-3.27, 10.02, 30.67], [-1.4, 14.08, 30.72], [1.31, 7.55, 30.7], [-0.6, 3.48, 30.67], [-4.81, 7.84, 30.29], [-7.94, 9.11, 29.62], [1.4, 10.38, 29.22], [-1.64, 8.44, 29.43], [-3.13, 5.26, 29.54], [-1.55, 11.7, 29.58], [-5.28, 13.32, 29.25], [-0.1, 5.72, 28.74], [-2.01, 14.52, 28.13], [-3.89, 10.54, 28.0], [-1.66, 3.75, 28.04], [0.6, 8.13, 28.28], [2.86, 7.05, 27.87], [0.63, 2.6, 27.96], [-3.32, 7.3, 27.32], [-0.04, 12.18, 27.37], [-0.72, 9.06, 26.27], [3.79, 9.09, 25.81], [-6.01, 8.61, 27.41]], "relaxed_positions_A": [[-4.06, 14.33, 7.21], [-2.07, 10.04, 7.08], [-1.98, 11.46, 8.06], [-0.07, 11.79, 7.87], [-6.1, 7.04, 7.93], [-4.03, 8.91, 8.51], [-2.08, 13.44, 8.67], [-1.99, 15.2, 9.64], [-4.11, 6.26, 9.68], [-2.06, 10.7, 9.72], [-4.03, 12.5, 10.61], [-6.12, 8.04, 10.56], [-1.92, 9.75, 11.48], [-0.1, 9.78, 11.44], [-2.07, 14.21, 11.48], [-4.03, 16.0, 12.35], [-2.06, 11.56, 12.35], [-1.95, 13.34, 13.24], [-0.08, 13.34, 13.24], [-2.06, 8.89, 13.24], [-4.03, 10.67, 14.13], [-2.06, 15.11, 14.13], [-5.99, 8.0, 15.02], [-4.12, 8.0, 15.02], [-2.06, 12.45, 15.02], [-4.03, 14.23, 15.91], [-2.06, 9.78, 15.91], [-1.95, 11.56, 16.8], [-0.08, 11.56, 16.8], [-6.1, 7.11, 16.8], [-4.03, 8.89, 17.69], [-2.06, 13.34, 17.69], [-1.95, 15.11, 18.57], [-4.12, 6.22, 18.57], [-2.06, 10.67, 18.57], [-4.03, 12.45, 19.46], [-6.1, 8.0, 19.46], [-1.95, 9.78, 20.35], [-0.08, 9.78, 20.35], [-2.06, 14.23, 20.35], [-4.08, 16.0, 21.21], [-2.06, 11.56, 21.3], [-2.07, 13.34, 22.07], [-0.02, 13.35, 22.16], [-2.02, 8.87, 22.15], [-4.03, 10.67, 22.94], [-2.08, 15.12, 23.15], [-6.01, 7.99, 23.76], [-4.08, 7.95, 23.87], [-2.1, 12.51, 23.98], [-4.14, 14.19, 24.81], [-2.05, 9.74, 24.74], [-2.17, 11.47, 25.52], [-0.1, 11.15, 25.61], [-5.22, 6.85, 26.53], [-0.03, 5.44, 7.21], [-6.11, 10.04, 7.08], [-6.02, 11.46, 8.06], [-4.11, 11.79, 7.87], [1.98, 7.04, 7.93], [-8.06, 8.91, 8.51], [1.96, 4.55, 8.67], [2.05, 6.31, 9.64], [-4.11, 15.16, 9.68], [-6.1, 10.7, 9.72], [0.01, 3.61, 10.61], [1.95, 8.04, 10.56], [-5.96, 9.75, 11.48], [-4.14, 9.78, 11.44], [1.97, 5.32, 11.48], [0.01, 7.11, 12.35], [-6.1, 11.56, 12.35], [-5.99, 13.34, 13.24], [-4.12, 13.34, 13.24], [-6.1, 8.89, 13.24], [0.01, 1.78, 14.13], [1.97, 6.22, 14.13], [2.09, 8.0, 15.02], [-4.12, 16.89, 15.02], [-6.1, 12.45, 15.02], [0.01, 5.33, 15.91], [-6.1, 9.78, 15.91], [-5.99, 11.56, 16.8], [-4.12, 11.56, 16.8], [1.97, 7.11, 16.8], [-8.06, 8.89, 17.69], [1.97, 4.45, 17.69], [2.09, 6.22, 18.57], [-4.12, 15.11, 18.57], [-6.1, 10.67, 18.57], [0.01, 3.56, 19.46], [1.97, 8.0, 19.46], [-5.99, 9.78, 20.35], [-4.12, 9.78, 20.35], [1.97, 5.33, 20.35], [0.0, 7.11, 21.21], [-6.09, 11.55, 21.31], [1.99, 4.44, 22.12], [-4.07, 13.35, 22.16], [-6.08, 8.92, 22.2], [-0.05, 1.86, 22.92], [1.96, 6.2, 23.15], [1.93, 7.97, 23.92], [-4.0, 16.95, 23.95], [-6.05, 12.37, 24.08], [-0.0, 5.34, 24.88], [-6.18, 9.34, 25.23], [-5.96, 11.21, 25.69], [-4.02, 11.43, 25.91], [2.42, 7.31, 25.81], [-4.06, 5.44, 7.21], [1.96, 10.04, 7.08], [-1.98, 2.57, 8.06], [-0.07, 2.9, 7.87], [-2.06, 7.04, 7.93], [0.01, 8.91, 8.51], [-2.08, 4.55, 8.67], [-1.99, 6.31, 9.64], [-0.08, 6.26, 9.68], [1.97, 10.7, 9.72], [0.01, 12.5, 10.61], [-2.08, 8.04, 10.56], [2.11, 9.75, 11.48], [-0.1, 0.89, 11.44], [-2.07, 5.32, 11.48], [-4.03, 7.11, 12.35], [-2.06, 2.67, 12.35], [-1.95, 4.45, 13.24], [-0.08, 4.45, 13.24], [1.97, 8.89, 13.24], [0.01, 10.67, 14.13], [-2.06, 6.22, 14.13], [-1.95, 8.0, 15.02], [-0.08, 8.0, 15.02], [-2.06, 3.56, 15.02], [-4.03, 5.33, 15.91], [1.97, 9.78, 15.91], [-1.95, 2.67, 16.8], [-0.08, 2.67, 16.8], [-2.06, 7.11, 16.8], [0.01, 8.89, 17.69], [-2.06, 4.45, 17.69], [-1.95, 6.22, 18.57], [-0.08, 6.22, 18.57], [1.97, 10.67, 18.57], [0.01, 12.45, 19.46], [-2.06, 8.0, 19.46], [2.09, 9.78, 20.35], [-0.08, 0.89, 20.35], [-2.06, 5.33, 20.35], [-4.02, 7.1, 21.16], [-2.04, 2.67, 21.32], [-2.03, 4.48, 22.09], [-0.02, 4.45, 22.19], [1.97, 8.86, 22.2], [0.0, 10.66, 22.96], [-2.0, 6.23, 23.08], [-2.14, 7.97, 23.85], [0.02, 8.05, 24.23], [-2.02, 3.63, 24.15], [-4.06, 5.3, 24.65], [2.05, 9.76, 24.85], [-2.03, 2.57, 25.72], [0.0, 2.36, 25.78], [-1.95, 7.28, 25.78], [-7.18, 8.82, 43.32], [0.52, 2.47, 43.25], [2.78, 7.41, 43.24], [2.25, 10.03, 43.15], [-1.01, 9.76, 42.81], [0.26, 12.59, 42.8], [-5.09, 11.19, 42.4], [-3.51, 14.59, 42.4], [0.52, 7.46, 41.81], [-1.02, 4.1, 41.81], [-2.6, 6.83, 41.54], [-1.12, 14.38, 41.47], [-3.3, 9.58, 41.5], [-5.56, 8.12, 41.04], [-2.16, 11.95, 40.93], [0.99, 10.58, 40.63], [3.37, 7.91, 40.63], [0.55, 1.7, 40.64], [-5.27, 13.33, 40.32], [-3.55, 4.59, 39.64], [-1.54, 9.01, 39.67], [0.92, 8.15, 39.32], [-1.24, 3.34, 39.33], [-2.66, 14.59, 39.29], [-4.49, 10.55, 39.3], [-0.64, 5.96, 39.14], [-3.41, 7.19, 38.14], [-6.93, 8.72, 38.13], [2.48, 6.51, 38.05], [1.04, 3.29, 38.06], [2.37, 9.97, 37.98], [-1.14, 11.49, 37.96], [-3.93, 12.72, 37.11], [-1.87, 4.13, 36.81], [-0.14, 8.13, 36.83], [-5.5, 10.52, 36.79], [-3.31, 15.36, 36.78], [-1.02, 14.11, 36.52], [-3.06, 9.66, 36.5], [0.84, 5.31, 35.82], [0.12, 1.83, 35.45], [2.95, 8.13, 35.45], [-5.58, 8.12, 35.45], [-2.48, 6.76, 35.22], [0.92, 10.61, 34.99], [-3.51, 4.33, 34.63], [-1.33, 9.16, 34.62], [-1.93, 11.85, 34.57], [-5.16, 11.46, 34.33], [-3.75, 14.5, 34.32], [-1.04, 4.19, 33.73], [0.4, 7.44, 33.73], [-3.57, 9.07, 33.14], [-4.98, 6.02, 33.14], [-6.8, 8.67, 32.89], [2.87, 7.3, 32.83], [0.68, 2.47, 32.84], [2.47, 9.91, 32.47], [1.84, 4.88, 32.24], [-3.22, 12.41, 31.98], [-0.73, 9.79, 32.03], [0.47, 12.36, 32.04], [-1.42, 6.34, 31.69], [-3.7, 15.31, 30.91], [-5.78, 10.84, 30.81], [-3.3, 10.02, 30.66], [-1.39, 14.12, 30.71], [1.3, 7.52, 30.7], [-0.58, 3.49, 30.67], [-4.84, 7.85, 30.29], [-7.97, 9.09, 29.69], [1.3, 10.42, 29.28], [-1.67, 8.42, 29.45], [-3.11, 5.3, 29.56], [-1.61, 11.75, 29.59], [-5.3, 13.31, 29.22], [-0.11, 5.71, 28.75], [-2.05, 14.63, 28.11], [-3.94, 10.6, 27.99], [-1.67, 3.77, 28.04], [0.55, 8.13, 28.29], [2.82, 7.02, 27.85], [0.63, 2.57, 27.97], [-3.32, 7.31, 27.32], [-0.09, 12.26, 27.4], [-0.66, 9.07, 26.26], [3.8, 9.07, 25.83], [-6.02, 8.65, 27.46]], "largest_force_eV_per_A": 0.076}, "notes_on_the_results": {"warnings": ["The Fermi level has reached r²SCAN's own conduction band, whose carriers hold it back, so the barriers are less sure. The edges are read just behind the relaxed atoms.", "The joined cell has rearranged, moving an atom of O in BaTiO₃ by 1.2 Å and an atom of Zr in Zr₉S₂ by 1.9 Å, and another search could end elsewhere.", "The crystals have begun to react or mix, and the values include that. These atoms have lost at least half of their shortest bonds to their own crystal, and are bonded to the other: 1 O of BaTiO₃ (from Ti to Zr)."]}, "run_times": ["structure search with the learned potential PET-MAD and D3 (253 atoms): 1,857 s on 16 vCPUs (AMD EPYC).", "r²SCAN+rVV10 potentials and edges of a bulk crystal in our DFT code (5 atoms): 7 s on 16 vCPUs (Intel Xeon).", "HSE06 band edges of a bulk crystal in our DFT code (5 atoms): 14 s on 16 vCPUs (Intel Xeon).", "r²SCAN+rVV10 relaxation of a slab in our DFT code, 7 runs (88 to 253 atoms): 180 to 1,632 s each on 16 vCPUs (AMD EPYC, Intel Xeon).", "r²SCAN+rVV10 single point of a slab in our DFT code, 3 runs (253 atoms): 461 to 950 s each on 60 vCPUs (AMD EPYC, Intel Xeon).", "r²SCAN+rVV10 single point of a slab in our DFT code, 4 runs (88 to 165 atoms): 171 to 416 s each on 16 vCPUs (AMD EPYC)."]}